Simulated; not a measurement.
{"formula": "LiCmTiO4", "space_group": "P4/nmm", "property": "effective masses", "method": {"name": "r²SCAN without spin–orbit coupling or phonons, as the bare bands' conductivity masses, averaged over each edge's carriers at 300 K", "program": "The DFT code and BoltzTraP2 26.3.1", "known_error": "We have no test on magnets or on f bands, whose masses depend strongly on the functional."}, "notes": ["A carrier's mass is the harmonic mean over directions.", "The distance to the next band is the least at one k-point, among the states within 0.1 eV of the edge.", "The masses are averaged over magnetic domains.", "The moments are held in their order, which a real crystal may have lost at 300 K. Another order, even of nearly the same energy, can halve or double a heavy mass.", "Values are capped at 50 mₑ. A heavier mass is only rough, and the interpolation's noise can make it far too light.", "In reality an actinide's 5f bands are much changed by spin–orbit coupling and by correlation, which are left out, so the figures for any edge that is made of them are only a rough guide.", "The remaining notes are on the crystal's structure and ground state.", "Nearly all the compounds of Cm from which the hull is built are copies of like elements' compounds, so a missing competing phase is likelier than usual.", "The gap in r²SCAN is typically 20 to 30% too narrow, by our tests.", "With spin–orbit coupling a gap in r²SCAN is usually too narrow, so it needn't be nearer the real one than the gap without.", "r²SCAN can choose the wrong magnetic order, or give one to a crystal that really has none."], "caution": "Some of these results are doubtful; see the notes after them.", "values": {"electron_mass_mₑ": 0.92, "electron_masses_by_direction_mₑ": {"in the ab plane": 0.61, "along c": "over 50"}, "electron_density_of_states_mass_mₑ": 2.5, "effective_density_of_conduction_states_at_300_K_per_cm3": 9.9e+19, "distance_to_the_next_conduction_band_of_its_spin_eV": 0.0, "hole_mass_mₑ": 2.3, "hole_masses_by_direction_mₑ": {"in the ab plane": 1.5, "along c": "over 50"}, "hole_density_of_states_mass_mₑ": 8.0, "effective_density_of_valence_states_at_300_K_per_cm3": 5.6e+20, "distance_to_the_next_valence_band_of_its_spin_eV": 0.24}, "structure": {"origin_choice": 2, "cell": {"a": 3.71, "c": 12.065}, "sites": [["Li", "2a", 0.75, 0.25, 0], ["Cm", "2c", 0.25, 0.25, 0.3844], ["Ti", "2c", 0.25, 0.25, 0.7907], ["O", "2c", 0.25, 0.25, 0.5753], ["O", "2c", 0.25, 0.25, 0.9384], ["O", "4f", 0.75, 0.25, 0.2502]], "relaxed_in": "r²SCAN", "starting_structure": "a guess, made by putting other elements into another crystal's structure, with its cell estimated from like compounds, by learned potentials and a fit to DFT's volumes"}, "ground_state": {"method": "r²SCAN", "program": "dft", "energy_above_hull_meV_per_atom": 21, "magnetic_order": "antiferromagnetic"}, "notes_on_the_results": {"notes": ["Electrons: 0.61 mₑ in the ab plane and 4000 along c, with a harmonic mean of 0.92. Their density-of-states mass, with all bands and valleys, is 2.50 mₑ. Two bands of one spin meet at the edge, to within 5 meV.", "Holes: 1.50 mₑ in the ab plane and 2500 along c, with a harmonic mean of 2.25. Their density-of-states mass, with all bands and valleys, is 7.96 mₑ. At the edge's own wavevector, the next band of its spin lies 0.50 eV lower. Among the states within 0.1 eV of the edge, that vertical distance falls to about 0.24 eV.", "The gap of these bands, 1.89 eV, is well under HSE06's, 3.34, so their edges may be other states than the real ones, or have other shapes.", "The magnetic cell is twice as large as the crystal's primitive cell. That folds the bands, so the next band can be the same one, brought from another wavevector."]}, "run_times": {"this_property": ["r²SCAN single point with band energies, 6 runs (28 atoms, 147 k-points, spin-polarised): from 15 s (bands at 1 k-point) to 3.2 min (bands at 320 k-points) on 16 vCPUs, summing to 8.5 min.", "BoltzTraP2, band interpolation and Boltzmann transport (28 atoms, 14 bands, 436 irreducible k-points): 8 s on 4 vCPUs (Intel Xeon).", "Together these used 2.3 vCPU-hours."]}}